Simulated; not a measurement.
{"material": "I4/mmm TaNi₂(110) on Cmc2₁ HfGeTe₄(010)", "family": "metals on semiconductors and insulators", "design": {"substrate": "HfGeTe4", "film": "TaNi2", "fit": 1}, "method": "One abrupt interface between two stoichiometric slabs in vacuum, at 0 K, with the film strained to the substrate. Indices are on the axes of each space group's standard setting. Each crystal was relaxed beforehand in r²SCAN+rVV10 in VASP. The learned potential PET-MAD ranked its faces and endings, and with D3 chose the arrangement, and but for magnetic metals and some other magnets set the film's thinning and inner displacements and each slab's far face, which DFT holds as they are. r²SCAN+rVV10 in our DFT code (PAW, 480 eV, dipole correction) relaxed up to 6 Å on each side of the interface, and the same atoms of each slab alone, for up to three pairs of endings. The values are those of the pair with the highest work of separation less the cost of its two cuts, which is the potential's less what the bare slabs gain in DFT. Band edges are those of the unstrained bulk crystals in HSE06, plus any spin–orbit shift from r²SCAN in VASP, lined up by the atoms' potentials in each slab's middle, and followed to the interface along any field there.", "check_against_measurements": {"summary": "The barriers were compared with published measurements on 249 pairs, whatever face was measured and with a pair's two barriers related by its measured gap, and were 0.45 eV off for electrons and 0.53 for holes (root mean square), with the largest misses on wide gaps. Their differences between two substrates under one metal beat predicting none, though for electrons only narrowly without the gaps of over 5 eV, but those between two metals on one substrate didn't: they were 0.44 eV off against 0.38, though 70% of those measured at 0.2 eV or more had the right sign. The works were compared with those of 62 pairs, mostly from liquid drops on ceramics or glass and then raised by 28% (the median by which the solid metals' calculated surface energies exceed their liquids' measured surface tensions), and were 0.76 J/m² too high on average, most of all on nitrides, SiC and diamond, and their differences were worse than predicting none (1.04 against 0.54 J/m²). The dipole is unchecked. Where two metals' barriers were calculated to differ by 0.65 eV or more, the measured difference was typically a third of that, so a ranking of metals is the calculation's, and may not hold in real contacts. The 25 electron barriers that were calculated at 0.6 eV or less, with 1.5 eV or more for holes, were 0.5 eV too low on average. About a fifth of the library was added after this comparison: most of its magnets, ordered alloys and semimetals, every crystal of over 24 atoms, and those with Pr, Nd or a noble gas. Eleven electron barriers with those metals, seven of them Cr's, were then 0.77 eV off, or 0.43 without Cr on BN, which was 2.2 eV too low. Three more were stopped unfinished.", "properties": {"electron barrier": {"bar": "missed, with an error in a change of substrate of 0.63 eV, against a bar of 0.40 and 1.31 for predicting no change", "least_change_taken_as_resolved": "0.65 eV"}, "hole barrier": {"bar": "missed, with an error in a change of substrate of 0.80 eV, against a bar of 0.40 and 1.71 for predicting no change", "least_change_taken_as_resolved": "0.8 eV"}}, "failed": {"a barrier's change between two metals on one substrate": "an error of 0.44 eV, against a bar of 0.40 and 0.38 for predicting no change", "work of separation": "an error in a change of 1.04 J/m², against a bar of 0.45 and 0.54 for predicting no change"}}, "known_limit": "Against measurements of liquid metals on crystals with a gap, this method's works of separation did worse than predicting no change. They are those of ideal, clean faces, and can be many times the measured ones, above all on diamond, SiC and nitrides. Our DFT code often warns that a k-mesh, which is shifted off Γ, lacks the crystal's symmetry. For 107 bulk crystals with that warning, the HSE06 gaps were within 0.1 eV of VASP's. Its effect on the slabs is untested.", "warnings": ["Spin–orbit coupling may close or invert HfGeTe₄'s gap, which these edges don't allow for, so they may be out by a few tenths of an eV.", "Nothing tests how far the two crystals would react in time, or whether this interface could be grown. Other faces, endings or oxygen contents can give very different values."], "caution": "Some of these results are doubtful; see the notes after them.", "substrate": {"formula": "HfGeTe4", "space_group": "Cmc2_1", "lattice_lengths_A": [3.98, 16.195, 11.036], "face": "(010)", "cells_in_the_ending": 1, "outer_planes_before_relaxing": "Te, Te at 1.3 Å, Te at 1.6 Å, Hf at 2.2 Å", "on_the_relaxed_bare_face": "each element's outermost atom lies at a depth of 0.0 Å for Te, 2.1 Å for Hf and 3.3 Å for Ge", "hse06_gap_eV": 0.65, "r2scan_rvv10_gap_without_spin_orbit_coupling_eV": 0.48, "spin_orbit_coupling_included": true, "bare_ionisation_energy_eV": 4.66, "bare_electron_affinity_eV": 4.01}, "film": {"formula": "TaNi2", "space_group": "I4/mmm", "lattice_lengths_A": [3.135, 3.135, 7.807], "face": "(110)", "cells_in_the_ending": 1, "outer_planes_before_relaxing": "TaNi₂, TaNi₂ at 2.2 Å", "on_the_relaxed_bare_face": "each element's outermost atom lies at a depth of 0.0 Å for Ta and 0.1 Å for Ni", "note": "The lattice lengths are the unstrained crystal's, and the bare levels the strained film's.", "bare_work_function_eV": 4.86}, "fit": "5 cells of TaNi₂(110) on 2 of HfGeTe₄(010), with [001] along [100], in 87.8 Å² and 162 atoms; the film is strained by +2.0% and −0.4% in the plane and −0.5% along its normal", "values": {"electron_barrier_eV": 0.33, "hole_barrier_eV": 0.33, "work_of_separation_J_per_m2": 1.8, "shortest_distance_across_A": 2.48, "interface_dipole_eV": 0.53}, "standard_errors": {}, "definitions": {"electron_barrier_eV": "The substrate's conduction edge less the Fermi level.", "hole_barrier_eV": "The Fermi level less the substrate's valence edge.", "work_of_separation_J_per_m2": "The energy to part the interface into two relaxed slabs, with the film still strained.", "shortest_distance_across_A": "The shortest distance between an atom of the substrate and one of the film.", "interface_dipole_eV": "How far joining raises the film's levels against the substrate's, from where a common vacuum level puts them."}, "search": ["the learned potential PET-MAD, with D3's dispersion, relaxed 32 placings, and has a work of separation of 1.91 J/m² for this one", "HfGeTe₄ ends, before relaxing and in one cell of its face, in Te, Te at 1.3 Å, Te at 1.6 Å, Hf at 2.2 Å", "TaNi₂ ends, before relaxing and in one cell of its face, in TaNi₂, TaNi₂ at 2.2 Å"], "other_endings": [], "bonding": "shortest distance across 2.48 Å (Ni–Te, the film's atom first); contacts within 1.17 times their covalent radii and 0.7 Å of both atoms' shortest: Ni–Te 13.7 per nm² at 2.48–3.05 Å, Ta–Te 11.4 per nm² at 2.73–3.22 Å, Ta–Hf 1.1 per nm² at 3.28 Å, Ni–Hf 2.3 per nm² at 3.41 Å", "structure": {"cell_A": [[-7.961, 0.0, 0.0], [-3.98, -11.036, 0.0], [0.0, 0.0, 50.4]], "symbols": "Te Te Te Hf Te Ge Ge Te Hf Te Te Te Te Te Te Hf Te Ge Ge Te Hf Te Te Te Te Te Te Hf Te Ge Ge Te Hf Te Te Te Te Te Te Hf Te Ge Ge Te Hf Te Te Te Te Te Te Hf Te Ge Ge Te Hf Te Te Te Te Te Te Hf Te Ge Ge Te Hf Te Te Te Ta Ni Ni Ta Ni Ni Ta Ni Ni Ta Ni Ni Ta Ni Ni Ta Ni Ni Ta Ni Ni Ta Ni Ni Ta Ni Ni Ta Ni Ni Ta Ni Ni Ta Ni Ni Ta Ni Ni Ta Ni Ni Ta Ni Ni Ta Ni Ni Ta Ni Ni Ta Ni Ni Ta Ni Ni Ta Ni Ni Ta Ni Ni Ta Ni Ni Ta Ni Ni Ta Ni Ni Ta Ni Ni Ta Ni Ni Ta Ni Ni Ta Ni Ni Ta Ni Ni Ta Ni Ni", "substrate_atoms": 72, "positions_from_the_learned_potential_A": [[-3.98, -0.34, 7.22], [-3.98, -8.94, 8.47], [-5.98, -3.02, 8.81], [-5.97, -11.0, 9.35], [-5.97, -6.36, 10.48], [-3.98, -3.4, 10.58], [-5.97, -8.92, 11.25], [-3.98, -0.83, 11.36], [-7.96, -5.51, 12.48], [-7.96, -8.51, 13.0], [-5.97, -3.45, 13.31], [-5.97, -5.84, 14.64], [-5.97, -0.32, 15.26], [-5.97, -8.96, 16.6], [-3.98, -2.99, 16.9], [-3.98, -11.03, 17.43], [-7.96, -6.36, 18.58], [-5.97, -3.43, 18.65], [-3.98, -8.95, 19.35], [-5.97, -0.84, 19.43], [-5.97, -5.51, 20.58], [-5.97, -8.51, 21.1], [-7.96, -3.45, 21.41], [-3.98, -5.84, 22.74], [-3.98, -0.32, 23.36], [-3.98, -8.96, 24.69], [-5.97, -2.99, 25.0], [-6.01, -11.02, 25.48], [-6.04, -6.31, 26.65], [-3.98, -3.38, 26.75], [-5.27, -8.8, 27.45], [-3.98, -0.82, 27.47], [-7.96, -5.55, 28.89], [-7.95, -10.16, 30.35], [-5.88, -3.67, 29.86], [-5.83, -7.38, 29.92], [-7.96, -0.34, 7.22], [-7.96, -8.94, 8.47], [-2.0, -3.02, 8.81], [-9.95, -11.0, 9.35], [-9.95, -6.36, 10.48], [-7.96, -3.4, 10.58], [-9.95, -8.92, 11.25], [-7.96, -0.83, 11.36], [-3.98, -5.51, 12.48], [-3.98, -8.51, 13.0], [-1.99, -3.45, 13.31], [-9.95, -5.84, 14.64], [-1.99, -0.32, 15.26], [-9.95, -8.96, 16.6], [-7.96, -2.99, 16.9], [-7.96, -11.03, 17.43], [-3.98, -6.36, 18.58], [-1.99, -3.43, 18.65], [-7.96, -8.95, 19.35], [-1.99, -0.84, 19.43], [-1.99, -5.51, 20.58], [-9.95, -8.51, 21.1], [-3.98, -3.45, 21.41], [-7.96, -5.84, 22.74], [-7.96, -0.32, 23.36], [-7.96, -8.96, 24.69], [-1.99, -2.99, 25.0], [-9.92, -11.02, 25.48], [-9.87, -6.31, 26.65], [-7.96, -3.48, 26.8], [-10.66, -8.81, 27.44], [-7.96, -0.85, 27.32], [-3.98, -5.53, 28.56], [-7.95, -0.58, 30.46], [-2.07, -3.66, 29.86], [-10.09, -7.37, 29.92], [-7.96, -5.35, 43.18], [-2.67, -5.35, 43.1], [-1.3, -3.14, 43.1], [-7.96, -3.14, 41.01], [-2.67, -3.14, 41.02], [-9.26, -5.34, 41.02], [-7.96, -5.35, 38.81], [-2.65, -5.35, 38.81], [-1.31, -3.13, 38.81], [-7.96, -3.14, 36.6], [-2.64, -3.07, 36.61], [-9.3, -5.28, 36.45], [-7.96, -5.36, 34.23], [-2.65, -5.37, 34.09], [-1.29, -3.16, 34.35], [-7.96, -3.07, 32.06], [-2.67, -3.13, 32.32], [-9.21, -5.28, 31.97], [-3.98, -7.55, 43.18], [-6.65, -7.55, 43.1], [-5.28, -5.34, 43.1], [-3.98, -5.35, 41.01], [-6.65, -5.35, 41.02], [-5.28, -7.55, 41.02], [-3.98, -7.55, 38.81], [-6.63, -7.56, 38.81], [-5.29, -5.34, 38.81], [-3.98, -5.3, 36.55], [-6.62, -5.28, 36.46], [-5.3, -7.47, 36.64], [-3.98, -7.51, 34.47], [-6.65, -7.6, 34.4], [-5.3, -5.37, 34.09], [-3.98, -5.31, 31.84], [-6.7, -5.28, 31.97], [-5.3, -7.45, 32.36], [-7.96, -0.93, 43.18], [-2.67, -0.93, 43.1], [-5.28, -9.76, 43.1], [-3.98, -9.76, 41.01], [-6.65, -9.76, 41.02], [-1.3, -0.93, 41.02], [-7.96, -0.93, 38.81], [-2.65, -0.94, 38.81], [-5.29, -9.75, 38.81], [-3.98, -9.71, 36.65], [-6.63, -9.67, 36.65], [-1.32, -0.85, 36.68], [-7.95, -0.96, 34.54], [-2.68, -0.98, 34.54], [-5.28, -9.81, 34.47], [-3.98, -9.64, 32.34], [-6.6, -9.69, 32.44], [-1.38, -0.89, 32.51], [-7.96, -9.76, 43.18], [-10.63, -9.76, 43.1], [-9.26, -7.55, 43.1], [-7.96, -7.55, 41.01], [-10.63, -7.55, 41.02], [-9.26, -9.76, 41.02], [-7.96, -9.76, 38.81], [-10.61, -9.77, 38.81], [-9.27, -7.54, 38.81], [-7.96, -7.48, 36.6], [-10.61, -7.47, 36.64], [-9.28, -9.67, 36.65], [-7.95, -9.77, 34.51], [-10.63, -9.82, 34.47], [-9.26, -7.6, 34.4], [-7.96, -7.54, 32.07], [-10.61, -7.45, 32.36], [-9.31, -9.69, 32.44], [-3.98, -3.14, 43.18], [-6.65, -3.14, 43.1], [-5.28, -0.93, 43.1], [-3.98, -0.93, 41.01], [-6.65, -0.93, 41.02], [-5.28, -3.14, 41.02], [-3.98, -3.14, 38.81], [-6.63, -3.15, 38.81], [-5.29, -0.92, 38.81], [-3.98, -0.9, 36.67], [-6.63, -0.85, 36.68], [-5.31, -3.07, 36.61], [-3.97, -3.21, 34.43], [-6.66, -3.16, 34.35], [-5.27, -0.98, 34.54], [-3.97, -0.97, 32.36], [-6.57, -0.89, 32.52], [-5.28, -3.13, 32.32]], "relaxed_positions_A": [[-3.98, -0.34, 7.22], [-3.98, -8.94, 8.47], [-5.98, -3.02, 8.81], [-5.97, -11.0, 9.35], [-5.97, -6.36, 10.48], [-3.98, -3.4, 10.58], [-5.97, -8.92, 11.25], [-3.98, -0.83, 11.36], [-7.96, -5.51, 12.48], [-7.96, -8.51, 13.0], [-5.97, -3.45, 13.31], [-5.97, -5.84, 14.64], [-5.97, -0.32, 15.26], [-5.97, -8.96, 16.6], [-3.98, -2.99, 16.9], [-3.98, -11.03, 17.43], [-7.96, -6.36, 18.58], [-5.97, -3.43, 18.65], [-3.98, -8.95, 19.35], [-5.97, -0.84, 19.43], [-5.97, -5.51, 20.58], [-5.97, -8.51, 21.1], [-7.96, -3.45, 21.41], [-3.98, -5.84, 22.74], [-3.98, -0.32, 23.36], [-3.98, -8.96, 24.69], [-5.97, -2.99, 25.0], [-5.99, -11.01, 25.49], [-6.02, -6.32, 26.66], [-3.98, -3.38, 26.77], [-5.32, -8.79, 27.53], [-3.98, -0.8, 27.46], [-7.95, -5.55, 28.9], [-7.96, -10.15, 30.36], [-5.87, -3.66, 29.86], [-5.83, -7.33, 29.97], [-7.96, -0.34, 7.22], [-7.96, -8.94, 8.47], [-2.0, -3.02, 8.81], [-9.95, -11.0, 9.35], [-9.95, -6.36, 10.48], [-7.96, -3.4, 10.58], [-9.95, -8.92, 11.25], [-7.96, -0.83, 11.36], [-3.98, -5.51, 12.48], [-3.98, -8.51, 13.0], [-1.99, -3.45, 13.31], [-9.95, -5.84, 14.64], [-1.99, -0.32, 15.26], [-9.95, -8.96, 16.6], [-7.96, -2.99, 16.9], [-7.96, -11.03, 17.43], [-3.98, -6.36, 18.58], [-1.99, -3.43, 18.65], [-7.96, -8.95, 19.35], [-1.99, -0.84, 19.43], [-1.99, -5.51, 20.58], [-9.95, -8.51, 21.1], [-3.98, -3.45, 21.41], [-7.96, -5.84, 22.74], [-7.96, -0.32, 23.36], [-7.96, -8.96, 24.69], [-1.99, -2.99, 25.0], [-9.93, -11.01, 25.49], [-9.88, -6.32, 26.66], [-7.96, -3.47, 26.79], [-10.61, -8.79, 27.53], [-7.96, -0.85, 27.33], [-3.97, -5.55, 28.59], [-7.95, -0.6, 30.49], [-2.08, -3.66, 29.86], [-10.08, -7.33, 29.97], [-7.96, -5.33, 43.2], [-2.67, -5.33, 43.13], [-1.3, -3.12, 43.13], [-7.96, -3.13, 41.03], [-2.67, -3.13, 41.05], [-9.26, -5.33, 41.04], [-7.96, -5.33, 38.84], [-2.65, -5.34, 38.84], [-1.31, -3.12, 38.84], [-7.96, -3.15, 36.62], [-2.64, -3.11, 36.63], [-9.3, -5.32, 36.5], [-7.96, -5.34, 34.28], [-2.66, -5.34, 34.14], [-1.28, -3.14, 34.33], [-7.96, -3.08, 32.04], [-2.67, -3.15, 32.33], [-9.22, -5.29, 32.06], [-3.98, -7.54, 43.2], [-6.65, -7.54, 43.13], [-5.28, -5.33, 43.13], [-3.98, -5.34, 41.03], [-6.65, -5.34, 41.05], [-5.28, -7.54, 41.04], [-3.98, -7.54, 38.84], [-6.63, -7.55, 38.84], [-5.29, -5.32, 38.84], [-3.98, -5.32, 36.59], [-6.61, -5.32, 36.5], [-5.31, -7.51, 36.66], [-3.98, -7.49, 34.49], [-6.66, -7.57, 34.4], [-5.29, -5.34, 34.13], [-3.97, -5.31, 31.86], [-6.69, -5.29, 32.06], [-5.3, -7.47, 32.39], [-7.96, -0.92, 43.2], [-2.67, -0.92, 43.13], [-5.28, -9.74, 43.13], [-3.98, -9.75, 41.03], [-6.65, -9.75, 41.05], [-1.3, -0.92, 41.04], [-7.96, -0.92, 38.84], [-2.65, -0.93, 38.84], [-5.29, -9.74, 38.84], [-3.98, -9.72, 36.67], [-6.62, -9.71, 36.66], [-1.32, -0.9, 36.69], [-7.96, -0.95, 34.55], [-2.69, -0.94, 34.52], [-5.27, -9.79, 34.46], [-3.98, -9.62, 32.34], [-6.59, -9.7, 32.45], [-1.39, -0.89, 32.53], [-7.96, -9.75, 43.2], [-10.63, -9.75, 43.13], [-9.26, -7.54, 43.13], [-7.96, -7.54, 41.03], [-10.63, -7.54, 41.05], [-9.26, -9.75, 41.04], [-7.96, -9.75, 38.84], [-10.61, -9.75, 38.84], [-9.27, -7.53, 38.84], [-7.95, -7.5, 36.63], [-10.6, -7.51, 36.66], [-9.29, -9.71, 36.66], [-7.95, -9.75, 34.51], [-10.64, -9.79, 34.46], [-9.25, -7.57, 34.41], [-7.95, -7.53, 32.12], [-10.61, -7.47, 32.39], [-9.31, -9.7, 32.45], [-3.98, -3.13, 43.2], [-6.65, -3.13, 43.13], [-5.28, -0.92, 43.13], [-3.98, -0.92, 41.03], [-6.65, -0.92, 41.05], [-5.28, -3.12, 41.04], [-3.98, -3.13, 38.84], [-6.63, -3.13, 38.84], [-5.29, -0.91, 38.84], [-3.97, -0.92, 36.68], [-6.63, -0.9, 36.69], [-5.32, -3.11, 36.63], [-3.97, -3.18, 34.44], [-6.67, -3.13, 34.33], [-5.26, -0.95, 34.52], [-3.97, -1.01, 32.32], [-6.56, -0.89, 32.53], [-5.28, -3.15, 32.33]], "largest_force_eV_per_A": 0.043}, "notes_on_the_results": {"warnings": ["The joined cell has rearranged, moving an atom of Te in HfGeTe₄ by 3.4 Å, and another search could end elsewhere.", "The crystals have begun to react or mix, and the values include that. These atoms have lost at least half of their shortest bonds to their own crystal, and are bonded to the other: 2 Te of HfGeTe₄ (from Ge to Ni)."]}, "run_times": ["structure search with the learned potential PET-MAD and D3 (162 atoms): 360 s on 16 vCPUs (AMD EPYC).", "r²SCAN+rVV10 potentials and edges of a bulk crystal in our DFT code (12 atoms): 13 s on 16 vCPUs (Intel Xeon).", "HSE06 band edges of a bulk crystal in our DFT code (12 atoms): 47 s on 16 vCPUs (Intel Xeon).", "r²SCAN+rVV10 relaxation of a slab in our DFT code, 3 runs (72 to 162 atoms): 115 to 1,279 s each on 16 vCPUs (Intel Xeon).", "r²SCAN+rVV10 single point of a slab in our DFT code (162 atoms): 955 s on 60 vCPUs (Intel Xeon).", "r²SCAN+rVV10 single point of a slab in our DFT code, 2 runs (72 to 90 atoms): 224 to 400 s each on 16 vCPUs (Intel Xeon)."]}